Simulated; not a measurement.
{"subject": "Diffusion of Ti along the Σ9 (221)[1-10] symmetric tilt boundary of Ir (fcc)", "series": ["Solutes and the host's own atoms diffusing along the Σ9 (221)[1-10] symmetric tilt boundary of Ir (fcc), in which the moving element changes", "Diffusion of Ti along grain boundaries of Ir (fcc), in which the boundary changes", "Diffusion of Ti along the Σ9 (221)[1-10] symmetric tilt boundary of metals, in which the host changes"], "method": "Plane-wave PAW r²SCAN, at a cutoff of 570 eV, with no spin–orbit coupling, zero-point energy, tunnelling or entropy. The periodic cell has 152 sites and one defect, 9.8 Å from its images. Its size is fixed, as are the atoms at its second boundary, 12.5 Å away. The perfect crystal's cell has 108 sites, and meshes that are about as dense. A learned potential proposed the defect's forms and the hops between them, some of several atoms at once, within about 4.5 Å of the boundary. An optimiser of ours then relaxed on r²SCAN's forces the forms that might be lowest, and the forms and saddles of the lowest routes, aiming at 0.03 eV/Å, on 4 k-points and with a Gaussian smearing of 0.25 eV. Those runs had no spin. It passed by those of the host's hops that the potential, corrected by the case's DFT results, put about 0.3 eV or more under their route's top. Hops in which atoms pass from site to site in a ring round the cell were left out. Each relaxed hop was traced from end to end, in steps that move no atom by more than about 1 Å, so a short one may have no points but its ends and its top. No frequencies were calculated. Each energy is a single point on 28 k-points, with a search for lower electronic states, extrapolated from a smearing of 0.15 eV. There the program solves a few k-points and interpolates to the rest, and the search's trials take a coarser mesh. The other methods are such single points on r²SCAN's deciding structures, on 28 k-points, scaled to their own volume of Ir: PBEsol (330 eV, lengths × 0.9959) and RPBE (330 eV, lengths × 1.011). Lengths, charges and moments are r²SCAN's. A route is a chain of hops that carries Ti on without end, at least partly along the named direction, and its migration barrier is its highest point over that defect's lowest form. A guest and its vacancy or extra atom travel together, within about half the cell's width, so routes on which they part are left out. Each activation energy counts from the lowest state in its own cell, so where the boundary binds the mover it can have a higher one than the crystal and still carry more. An activation energy adds the cost of forming that defect from the lowest state of Ti in the same cell, with the host's atoms taken from or given to the perfect crystal.", "known_errors": "In random cases without a gap, a second search, twice as hard and on another potential, changed the easiest direction's value by 0.03 eV on average (2% of the mean value), and by over 0.1 eV in 4 of 32, and the other direction's by 0.02 eV on average (1% of the mean value), and by over 0.1 eV in 3 of 32. In tests, mostly of metals' grain boundaries, a new search in a cell of about twice the area changed the easiest direction's value by 0.15 eV on average (8% of the mean value), and by over 0.1 eV in 7 of 12, and the other direction's by 0.13 eV on average (6% of the mean value), and by over 0.1 eV in 3 of 11. One ordered boundary or interface at 0 K isn't a real one, which is more disordered and has many routes.", "lab_check": "This sort missed its lab check, of activation energies in metals. Differences between guests in one metal were off by 0.41 eV, or 148% of their measured size. Differences between metals' self-diffusion were off by 0.50 eV, or 54% of their measured size. Most guests' measurements are of the triple product, which includes segregation, and were compared with the route's top over the guest in the perfect crystal. The median of three of our higher-energy boundaries stood for a polycrystal. Each was taken in its easiest direction, though a real polycrystal needs the harder ones too.", "clean_boundary": {"method": "r²SCAN", "crystal": "fcc", "sigma": 9, "disorientation_deg": 38.94, "energy_J_m2": 1.286, "excess_volume_A": 0.3, "work_of_separation_J_m2": 4.45, "roomiest_hole_radius_A": 2.12, "roomiest_hole_radius_in_the_bulk_A": 1.92, "repeat_in_coincidence_cells": 1, "found_by": "A search of 1,811 trials on interatomic potentials, ranked by the learned PET-MAD, varied the grains' slide, the boundary's number of atoms and its repeat, at the crystal's composition. r²SCAN relaxed the lowest candidates, and this is the lowest of those that ended soundly, or the simplest that ties with it."}, "in_the_perfect_crystal": [{"defect": "Ti on a site", "searched": {"PET-MAD": {"starts": 5, "forms": 1}, "r²SCAN": {"forms": 1}}, "forms": [{"form": "A", "Ti": {"neighbours_A": {"Ir": [2.7, 2.7, 2.7, 2.7, 2.7, 2.71, 2.71, 2.71, 2.71, 2.71, 2.71, 2.71]}, "next_atom_beyond_those_A": 3.83, "Voronoi_volume_A3": 14.0, "from_the_nearest_Ir_site_A": 0.0, "Bader_charge_e": 1.62}, "over_the_lowest_form_eV": {"r²SCAN": 0.0}}], "lowest_form_over_the_lowest_state_of_Ti_here_eV": {"r²SCAN": 0.0, "PBEsol": 0.0, "RPBE": 0.0}}, {"defect": "Ti in place of Ir, with one Ir vacancy", "searched": {"PET-MAD": {"starts": 20, "forms": 6, "paths": 14}, "r²SCAN": {"forms": 5, "paths": 3, "further_tops_looked_at": 3}}, "forms": [{"form": "A", "Ti": {"neighbours_A": {"Ir": [2.68, 2.68, 2.68, 2.68, 2.71, 2.71, 2.71, 2.72, 2.73, 2.73, 2.73, 2.78]}, "next_atom_beyond_those_A": 3.8, "Voronoi_volume_A3": 14.1, "from_the_nearest_Ir_site_A": 0.05, "Bader_charge_e": 1.63}, "emptiest_Ir_site_before_it_was_emptied": {"neighbours_A": {"Ir": [2.72, 2.72, 2.72, 2.72, 2.72, 2.72, 2.72, 2.72, 2.72, 2.72, 2.72, 2.72]}, "next_atom_beyond_those_A": 3.84, "Voronoi_volume_A3": 14.2}, "nearest_atom_to_that_site_now_A": 2.68, "Ti_to_that_A": 5.38, "over_the_lowest_form_eV": {"r²SCAN": 0.0}}, {"form": "B", "Ti": {"neighbours_A": {"Ir": [2.7, 2.7, 2.7, 2.7, 2.71, 2.71, 2.71, 2.71, 2.71, 2.71, 2.71, 2.71]}, "next_atom_beyond_those_A": 3.83, "Voronoi_volume_A3": 14.0, "from_the_nearest_Ir_site_A": 0.0, "Bader_charge_e": 1.62}, "emptiest_Ir_site_before_it_was_emptied": {"neighbours_A": {"Ir": [2.72, 2.72, 2.72, 2.72, 2.72, 2.72, 2.72, 2.72, 2.72, 2.72, 2.72, 2.72]}, "next_atom_beyond_those_A": 3.84, "Voronoi_volume_A3": 14.2}, "nearest_atom_to_that_site_now_A": 2.66, "Ti_to_that_A": 7.19, "over_the_lowest_form_eV": {"r²SCAN": 0.06}}, {"form": "C", "Ti": {"neighbours_A": {"Ir": [2.7, 2.7, 2.7, 2.7, 2.7, 2.7, 2.7, 2.71, 2.71, 2.71, 2.73, 2.73]}, "next_atom_beyond_those_A": 3.83, "Voronoi_volume_A3": 14.0, "from_the_nearest_Ir_site_A": 0.0, "Bader_charge_e": 1.62}, "emptiest_Ir_site_before_it_was_emptied": {"neighbours_A": {"Ir": [2.72, 2.72, 2.72, 2.72, 2.72, 2.72, 2.72, 2.72, 2.72, 2.72, 2.72, 2.72]}, "next_atom_beyond_those_A": 3.84, "Voronoi_volume_A3": 14.2}, "nearest_atom_to_that_site_now_A": 2.67, "Ti_to_that_A": 4.71, "over_the_lowest_form_eV": {"r²SCAN": 0.2}}, {"form": "D", "Ti": {"neighbours_A": {"Ir": [2.66, 2.66, 2.66, 2.66, 2.69, 2.69, 2.75, 2.75, 2.75, 2.75, 2.79]}, "next_atom_beyond_those_A": 3.73, "Voronoi_volume_A3": 15.3, "from_the_nearest_Ir_site_A": 0.1, "Bader_charge_e": 1.62}, "emptiest_Ir_site_before_it_was_emptied": {"neighbours_A": {"Ir": [2.72, 2.72, 2.72, 2.72, 2.72, 2.72, 2.72, 2.72, 2.72, 2.72, 2.72, 2.72]}, "next_atom_beyond_those_A": 3.84, "Voronoi_volume_A3": 14.2}, "nearest_atom_to_that_site_now_A": 2.62, "Ti_to_that_A": 2.62, "over_the_lowest_form_eV": {"r²SCAN": 0.29}}], "lowest_form_over_the_lowest_state_of_Ti_here_eV": {"r²SCAN": 1.58, "PBEsol": 1.83, "RPBE": 1.5}, "main_hops": [{"hop": 1, "between_forms": ["D", "D"], "atoms_that_move_A": [["Ti", 2.52]], "Ti_at_the_top": {"neighbours_A": {"Ir": [2.44, 2.45, 2.45, 2.45]}, "next_atom_beyond_those_A": 2.96, "Voronoi_volume_A3": 17.6, "Bader_charge_e": 1.63}, "top_over_its_two_ends_eV": {"r²SCAN": [1.57, 1.57]}, "top_over_the_lowest_form_eV": {"r²SCAN": 1.87}}, {"hop": 2, "between_forms": ["A", "C"], "atoms_that_move_A": [["Ir", 2.66]], "Ir_at_the_top": {"neighbours_A": {"Ir": [2.47, 2.49, 2.49, 2.52, 2.88, 2.88, 2.92, 2.93]}, "next_atom_beyond_those_A": 3.58, "Voronoi_volume_A3": 17.7, "Bader_charge_e": 0.09}, "top_over_its_two_ends_eV": {"r²SCAN": [2.79, 2.6]}, "top_over_the_lowest_form_eV": {"r²SCAN": 2.79}}, {"hop": 3, "between_forms": ["C", "D"], "atoms_that_move_A": [["Ir", 2.66]], "Ir_at_the_top": {"neighbours_A": {"Ir": [2.48, 2.49, 2.49, 2.51, 2.85, 2.9, 2.93, 2.97]}, "next_atom_beyond_those_A": 3.52, "Voronoi_volume_A3": 17.7, "Bader_charge_e": 0.06}, "top_over_its_two_ends_eV": {"r²SCAN": [2.66, 2.56]}, "top_over_the_lowest_form_eV": {"r²SCAN": 2.86}}], "lowest_route_in_any_direction": {"hops_in_a_repeat": 7, "repeat_A": 2.72, "highest_hop": 3, "migration_barrier_eV": {"r²SCAN": 2.86, "PBEsol": 2.97, "RPBE": 2.66}}}, {"defect": "Ti as an interstitial, or on a site beside an interstitial Ir atom", "not_calculated": "The learned potential put this defect's forms, and any routes that it found, over 1 eV above another's."}], "at_the_boundary": [{"defect": "Ti on a site", "searched": {"PET-MAD": {"starts": 23, "forms": 7}, "r²SCAN": {"forms": 3}}, "forms": [{"form": "A", "Ti": {"height_A": 3.59, "neighbours_A": {"Ir": [2.62, 2.69, 2.69, 2.7, 2.7, 2.71, 2.71, 2.71, 2.71, 2.77, 2.78, 2.78]}, "next_atom_beyond_those_A": 3.76, "Voronoi_volume_A3": 14.1, "from_the_nearest_Ir_site_A": 0.09, "Bader_charge_e": 1.63}, "over_the_lowest_form_eV": {"r²SCAN": 0.0}}], "lowest_form_over_the_lowest_state_of_Ti_here_eV": {"r²SCAN": 0.0, "PBEsol": 0.0, "RPBE": 0.0}}, {"defect": "Ti in place of Ir, with one Ir vacancy", "searched": {"PET-MAD": {"starts": 176, "forms": 186, "paths": 748}, "r²SCAN": {"forms": 18, "paths": 16, "further_tops_looked_at": 7}}, "forms": [{"form": "A", "Ti": {"height_A": 3.6, "neighbours_A": {"Ir": [2.61, 2.69, 2.7, 2.71, 2.71, 2.71, 2.72, 2.76, 2.76, 2.76, 2.77, 2.77]}, "next_atom_beyond_those_A": 3.75, "Voronoi_volume_A3": 14.2, "from_the_nearest_Ir_site_A": 0.08, "Bader_charge_e": 1.64}, "emptiest_Ir_site_before_it_was_emptied": {"height_A": 3.68, "neighbours_A": {"Ir": [2.68, 2.71, 2.71, 2.71, 2.71, 2.71, 2.72, 2.72, 2.72, 2.72, 2.76, 2.76]}, "next_atom_beyond_those_A": 3.82, "Voronoi_volume_A3": 14.2}, "nearest_atom_to_that_site_now_A": 2.62, "Ti_to_that_A": 5.44, "over_the_lowest_form_eV": {"r²SCAN": 0.0}}, {"form": "B", "Ti": {"height_A": 0.87, "neighbours_A": {"Ir": [2.56, 2.57, 2.58, 2.72, 2.76, 2.81, 2.83, 2.84, 2.89, 2.91, 3.05]}, "next_atom_beyond_those_A": 3.54, "Voronoi_volume_A3": 16.0, "from_the_nearest_Ir_site_A": 0.3, "Bader_charge_e": 1.63}, "emptiest_Ir_site_before_it_was_emptied": {"height_A": 1.17, "neighbours_A": {"Ir": [2.56, 2.64, 2.64, 2.68, 2.68, 2.68, 2.72, 2.72, 2.76, 2.76]}, "next_atom_beyond_those_A": 3.37, "Voronoi_volume_A3": 15.4}, "nearest_atom_to_that_site_now_A": 2.44, "Ti_to_that_A": 4.82, "over_the_lowest_form_eV": {"r²SCAN": 0.31}}, {"form": "C", "Ti": {"height_A": 0.99, "neighbours_A": {"Ir": [2.53, 2.54, 2.57, 2.7, 2.74, 2.8, 2.81, 2.89, 2.93, 3.12]}, "next_atom_beyond_those_A": 3.63, "Voronoi_volume_A3": 17.1, "from_the_nearest_Ir_site_A": 0.22, "Bader_charge_e": 1.61}, "emptiest_Ir_site_before_it_was_emptied": {"height_A": 1.17, "neighbours_A": {"Ir": [2.56, 2.64, 2.64, 2.68, 2.68, 2.68, 2.72, 2.72, 2.76, 2.76]}, "next_atom_beyond_those_A": 3.37, "Voronoi_volume_A3": 15.4}, "nearest_atom_to_that_site_now_A": 2.5, "Ti_to_that_A": 2.67, "over_the_lowest_form_eV": {"r²SCAN": 0.47}}, {"form": "D", "Ti": {"height_A": 0.73, "neighbours_A": {"Ir": [2.53, 2.55, 2.61, 2.76, 2.8, 2.91, 2.94, 3.01, 3.14, 3.15]}, "next_atom_beyond_those_A": 3.36, "Voronoi_volume_A3": 17.5, "from_the_nearest_Ir_site_A": 0.56, "Bader_charge_e": 1.63}, "emptiest_Ir_site_before_it_was_emptied": {"height_A": 0.55, "neighbours_A": {"Ir": [2.56, 2.64, 2.64, 2.65, 2.68, 2.68, 2.7, 2.7, 2.72, 2.72]}, "next_atom_beyond_those_A": 3.73, "Voronoi_volume_A3": 14.9}, "nearest_atom_to_that_site_now_A": 1.68, "Ti_to_that_A": 2.23, "host_atoms_well_off_their_sites": 1, "over_the_lowest_form_eV": {"r²SCAN": 1.08}}, {"form": "E", "Ti": {"height_A": 0.87, "neighbours_A": {"Ir": [2.55, 2.6, 2.63, 2.74, 2.75, 2.81, 2.82, 2.84, 2.86, 2.87, 3.11]}, "next_atom_beyond_those_A": 3.45, "Voronoi_volume_A3": 16.1, "from_the_nearest_Ir_site_A": 0.29, "Bader_charge_e": 1.63}, "emptiest_Ir_site_before_it_was_emptied": {"height_A": 1.17, "neighbours_A": {"Ir": [2.56, 2.64, 2.64, 2.68, 2.68, 2.68, 2.72, 2.72, 2.76, 2.76]}, "next_atom_beyond_those_A": 3.37, "Voronoi_volume_A3": 15.4}, "nearest_atom_to_that_site_now_A": 1.57, "Ti_to_that_A": 4.75, "host_atoms_well_off_their_sites": 1, "over_the_lowest_form_eV": {"r²SCAN": 1.58}}, {"form": "F", "Ti": {"height_A": 0.54, "neighbours_A": {"Ir": [2.57, 2.59, 2.61, 2.63, 2.67, 2.73, 2.73, 2.82, 2.84]}, "next_atom_beyond_those_A": 3.25, "Voronoi_volume_A3": 16.2, "from_the_nearest_Ir_site_A": 0.2, "Bader_charge_e": 1.6}, "emptiest_Ir_site_before_it_was_emptied": {"height_A": 1.17, "neighbours_A": {"Ir": [2.56, 2.64, 2.64, 2.68, 2.68, 2.68, 2.72, 2.72, 2.76, 2.76]}, "next_atom_beyond_those_A": 3.37, "Voronoi_volume_A3": 15.4}, "nearest_atom_to_that_site_now_A": 1.59, "Ti_to_that_A": 2.45, "host_atoms_well_off_their_sites": 1, "over_the_lowest_form_eV": {"r²SCAN": 2.03}}], "lowest_form_over_the_lowest_state_of_Ti_here_eV": {"r²SCAN": 1.22, "PBEsol": 1.55, "RPBE": 1.19}, "main_hops": [{"hop": 1, "between_forms": ["C", "C"], "atoms_that_move_A": [["Ti", 2.6]], "Ti_at_the_top": {"height_A": 0.74, "neighbours_A": {"Ir": [2.41, 2.58, 2.59, 2.61, 2.66]}, "next_atom_beyond_those_A": 3.09, "Voronoi_volume_A3": 18.7, "Bader_charge_e": 1.63}, "top_over_its_two_ends_eV": {"r²SCAN": [0.95, 0.95]}, "top_over_the_lowest_form_eV": {"r²SCAN": 1.42}}, {"hop": 2, "between_forms": ["E", "one that isn't listed"], "atoms_that_move_A": [["Ir", 1.51]], "Ir_at_the_top": {"height_A": 0.58, "neighbours_A": {"Ir": [2.44, 2.49, 2.67, 2.7, 2.79, 2.87, 2.96, 3.01]}, "next_atom_beyond_those_A": 3.33, "Voronoi_volume_A3": 18.4, "Bader_charge_e": 0.07}, "top_over_the_lowest_form_eV": {"r²SCAN": 1.7}}, {"hop": 3, "between_forms": ["one that isn't listed", "one that isn't listed"], "atoms_that_move_A": [["Ir", 1.53]], "Ir_at_the_top": {"height_A": 0.68, "neighbours_A": {"Ir": [2.43, 2.47, 2.65, 2.66, 2.78, 2.97, 3.04]}, "next_atom_beyond_those_A": 3.08, "Voronoi_volume_A3": 18.3, "Bader_charge_e": 0.08}, "top_over_the_lowest_form_eV": {"r²SCAN": 1.73}}, {"hop": 4, "between_forms": ["B", "E"], "atoms_that_move_A": [["Ir", 1.59]], "Ir_at_the_top": {"height_A": 0.65, "neighbours_A": {"Ir": [2.45, 2.49, 2.65, 2.67, 2.83, 2.96, 3.0, 3.08]}, "next_atom_beyond_those_A": 3.24, "Voronoi_volume_A3": 18.5, "Bader_charge_e": 0.08}, "top_over_its_two_ends_eV": {"r²SCAN": [1.5, 0.23]}, "top_over_the_lowest_form_eV": {"r²SCAN": 1.81}}, {"hop": 5, "between_forms": ["one that isn't listed", "one that isn't listed"], "atoms_that_move_A": [["Ir", 2.7]], "Ir_at_the_top": {"height_A": 0.69, "neighbours_A": {"Ti": [2.42], "Ir": [2.47, 2.62, 2.71, 2.78, 3.0, 3.02]}, "next_atom_beyond_those_A": 3.13, "Voronoi_volume_A3": 18.3, "Bader_charge_e": -0.14}, "top_over_the_lowest_form_eV": {"r²SCAN": 2.24}}, {"hop": 6, "between_forms": ["one that isn't listed", "one that isn't listed"], "atoms_that_move_A": [["Ir", 1.48]], "Ir_at_the_top": {"height_A": 0.38, "neighbours_A": {"Ir": [2.48, 2.54, 2.54, 2.57]}, "next_atom_beyond_those_A": 2.83, "Voronoi_volume_A3": 17.6, "Bader_charge_e": 0.05}, "top_over_the_lowest_form_eV": {"r²SCAN": 2.24}}, {"hop": 7, "between_forms": ["one that isn't listed", "F"], "atoms_that_move_A": [["Ir", 1.54]], "Ir_at_the_top": {"height_A": 0.63, "neighbours_A": {"Ir": [2.44, 2.48, 2.65, 2.68, 2.79, 2.98, 3.02], "Ti": [3.0]}, "next_atom_beyond_those_A": 3.27, "Voronoi_volume_A3": 18.5, "Bader_charge_e": -0.02}, "top_over_the_lowest_form_eV": {"r²SCAN": 2.28}}, {"hop": 8, "between_forms": ["D", "F"], "atoms_that_move_A": [["Ti", 2.03], ["Ir", 1.52], ["Ir", 1.02]], "Ti_at_the_top": {"height_A": 0.53, "neighbours_A": {"Ir": [2.5, 2.53, 2.57, 2.65, 2.67, 2.79, 2.82, 2.93]}, "next_atom_beyond_those_A": 3.21, "Voronoi_volume_A3": 16.5, "Bader_charge_e": 1.62}, "top_over_its_two_ends_eV": {"r²SCAN": [1.25, 0.3]}, "top_over_the_lowest_form_eV": {"r²SCAN": 2.33}}], "lowest_route_along_[1-10]": {"hops_in_a_repeat": 15, "repeat_A": {"[1-10]": 2.72, "[11-4]": 0.0}, "highest_hop": 4, "migration_barrier_eV": {"r²SCAN": 1.81, "PBEsol": 1.64, "RPBE": 1.57}}, "lowest_route_along_[11-4]": {"hops_in_a_repeat": 36, "repeat_A": {"[1-10]": 2.72, "[11-4]": 8.16}, "highest_hop": 8, "migration_barrier_eV": {"r²SCAN": 2.33, "PBEsol": 2.14, "RPBE": 2.05}}}, {"defect": "Ti as an interstitial, or on a site beside an interstitial Ir atom", "searched": {"PET-MAD": {"starts": 148, "forms": 34, "paths": 618}, "r²SCAN": {"forms": 9, "paths": 7, "further_tops_looked_at": 4}}, "forms": [{"form": "A", "Ti": {"height_A": 3.71, "neighbours_A": {"Ir": [2.5, 2.65, 2.66, 2.69, 2.7, 2.71, 2.73, 2.73, 2.73, 2.73, 2.78, 2.79]}, "next_atom_beyond_those_A": 3.78, "Voronoi_volume_A3": 13.9, "from_the_nearest_Ir_site_A": 0.08, "Bader_charge_e": 1.61}, "Ir_atom_farthest_off_a_site": {"height_A": 0.35, "neighbours_A": {"Ir": [2.37, 2.41, 2.42, 2.48, 2.56, 2.57, 2.59, 2.61]}, "next_atom_beyond_those_A": 3.41, "Voronoi_volume_A3": 13.4, "from_the_nearest_Ir_site_A": 2.04}, "Ti_to_that_A": 4.48, "host_atoms_well_off_their_sites": 1, "over_the_lowest_form_eV": {"r²SCAN": 0.0}}, {"form": "B", "Ti": {"height_A": 3.68, "neighbours_A": {"Ir": [2.62, 2.65, 2.68, 2.68, 2.69, 2.7, 2.71, 2.72, 2.74, 2.74, 2.74, 2.74]}, "next_atom_beyond_those_A": 3.78, "Voronoi_volume_A3": 13.9, "from_the_nearest_Ir_site_A": 0.03, "Bader_charge_e": 1.62}, "Ir_atom_farthest_off_a_site": {"height_A": 0.35, "neighbours_A": {"Ir": [2.37, 2.39, 2.42, 2.48, 2.55, 2.58, 2.59, 2.61]}, "next_atom_beyond_those_A": 3.38, "Voronoi_volume_A3": 13.4, "from_the_nearest_Ir_site_A": 2.04}, "Ti_to_that_A": 5.22, "host_atoms_well_off_their_sites": 1, "over_the_lowest_form_eV": {"r²SCAN": 0.08}}, {"form": "C", "Ti": {"height_A": 0.41, "neighbours_A": {"Ir": [2.34, 2.36, 2.37, 2.43, 2.53, 2.53, 2.6, 2.61]}, "next_atom_beyond_those_A": 3.38, "Voronoi_volume_A3": 12.9, "from_the_nearest_Ir_site_A": 2.09, "Bader_charge_e": 1.49}, "over_the_lowest_form_eV": {"r²SCAN": 0.1}}, {"form": "D", "Ti": {"height_A": 1.27, "neighbours_A": {"Ir": [2.34, 2.54, 2.57, 2.6, 2.62, 2.68, 2.7, 2.71, 2.92, 2.96, 3.14]}, "next_atom_beyond_those_A": 3.52, "Voronoi_volume_A3": 14.5, "from_the_nearest_Ir_site_A": 0.22, "Bader_charge_e": 1.58}, "Ir_atom_farthest_off_a_site": {"height_A": 0.37, "neighbours_A": {"Ti": [2.34], "Ir": [2.36, 2.41, 2.48, 2.54, 2.56, 2.59, 2.62]}, "next_atom_beyond_those_A": 3.36, "Voronoi_volume_A3": 13.1, "from_the_nearest_Ir_site_A": 1.99}, "Ti_to_that_A": 2.34, "host_atoms_well_off_their_sites": 1, "over_the_lowest_form_eV": {"r²SCAN": 0.23}}, {"form": "E", "Ti": {"height_A": 1.83, "neighbours_A": {"Ir": [2.51, 2.61, 2.65, 2.68, 2.69, 2.7, 2.71, 2.75, 2.79, 2.86, 2.89, 2.89]}, "next_atom_beyond_those_A": 3.75, "Voronoi_volume_A3": 14.4, "from_the_nearest_Ir_site_A": 0.15, "Bader_charge_e": 1.58}, "Ir_atom_farthest_off_a_site": {"height_A": 0.4, "neighbours_A": {"Ir": [2.38, 2.4, 2.41, 2.48, 2.57, 2.59, 2.6], "Ti": [2.51]}, "next_atom_beyond_those_A": 3.41, "Voronoi_volume_A3": 13.2, "from_the_nearest_Ir_site_A": 2.06}, "Ti_to_that_A": 2.51, "host_atoms_well_off_their_sites": 1, "over_the_lowest_form_eV": {"r²SCAN": 0.62}}], "lowest_form_over_the_lowest_state_of_Ti_here_eV": {"r²SCAN": 2.83, "PBEsol": 2.96, "RPBE": 2.6}, "main_hops": [{"hop": 1, "between_forms": ["C", "C"], "atoms_that_move_A": [["Ti", 2.72]], "Ti_at_the_top": {"height_A": 0.78, "neighbours_A": {"Ir": [2.26, 2.32, 2.4, 2.41, 2.42]}, "next_atom_beyond_those_A": 2.86, "Voronoi_volume_A3": 14.0, "Bader_charge_e": 1.51}, "top_over_its_two_ends_eV": {"r²SCAN": [0.83, 0.83]}, "top_over_the_lowest_form_eV": {"r²SCAN": 0.93}}, {"hop": 2, "between_forms": ["one that isn't listed", "one that isn't listed"], "atoms_that_move_A": [["Ir", 2.71]], "Ir_at_the_top": {"height_A": 0.9, "neighbours_A": {"Ir": [2.36, 2.36, 2.42, 2.43, 2.5, 2.74, 2.75]}, "next_atom_beyond_those_A": 3.2, "Voronoi_volume_A3": 14.3, "Bader_charge_e": 0.05}, "top_over_the_lowest_form_eV": {"r²SCAN": 1.99}}, {"hop": 3, "between_forms": ["E", "D"], "atoms_that_move_A": [["Ti", 2.7], ["Ir", 2.37], ["Ir", 2.21]], "Ti_at_the_top": {"height_A": 1.78, "neighbours_A": {"Ir": [2.35, 2.41, 2.41, 2.43, 2.53]}, "next_atom_beyond_those_A": 2.79, "Voronoi_volume_A3": 13.6, "Bader_charge_e": 1.52}, "top_over_its_two_ends_eV": {"r²SCAN": [1.4, 1.79]}, "top_over_the_lowest_form_eV": {"r²SCAN": 2.02}}], "lowest_route_along_[1-10]": {"hops_in_a_repeat": 1, "repeat_A": {"[1-10]": 2.72, "[11-4]": 0.0}, "highest_hop": 1, "migration_barrier_eV": {"r²SCAN": 0.93, "PBEsol": 0.87, "RPBE": 0.89}}, "lowest_route_along_[11-4]": {"hops_in_a_repeat": 12, "repeat_A": {"[1-10]": 2.72, "[11-4]": 8.16}, "highest_hop": 3, "migration_barrier_eV": {"r²SCAN": 2.02, "PBEsol": 1.97, "RPBE": 1.87}}}], "result": {"in the perfect crystal": {"carried_in_r²SCAN_by": "Ti in place of Ir, with one Ir vacancy", "activation_energy_eV": {"r²SCAN": 4.43, "PBEsol": 4.8, "RPBE": 4.15}}, "along [1-10]": {"carried_in_r²SCAN_by": "Ti in place of Ir, with one Ir vacancy", "activation_energy_eV": {"r²SCAN": 3.03, "PBEsol": 3.19, "RPBE": 2.76}}, "along [11-4]": {"carried_in_r²SCAN_by": "Ti in place of Ir, with one Ir vacancy", "activation_energy_eV": {"r²SCAN": 3.54, "PBEsol": 3.68, "RPBE": 3.25}}, "segregation_energy_eV_negative_if_bound": {"r²SCAN": -0.23, "PBEsol": -0.21, "RPBE": -0.2}, "easiest_top_over_the_lowest_state_in_the_perfect_crystal_eV": {"r²SCAN": 2.8, "PBEsol": 2.98, "RPBE": 2.56}, "easiest_direction_less_the_perfect_crystal_eV": {"r²SCAN": -1.4, "PBEsol": -1.61, "RPBE": -1.39}, "agreement": "The methods agree on the sign. In r²SCAN, PBEsol and RPBE the activation energy is lower along the boundary. They span 0.22 eV, or 14% of the largest.", "with_the_segregation_energy_counted": {"about": "That difference plus the segregation energy is the change in the activation energy of the flux of Ti, while it's dilute and in equilibrium with the perfect crystal. A strongly bound one soon fills its sites, and then gains less.", "easiest_direction_less_the_perfect_crystal_eV": {"r²SCAN": -1.63, "PBEsol": -1.82, "RPBE": -1.6}, "agreement": "The methods agree on the sign. In r²SCAN, PBEsol and RPBE that flux has a lower activation energy along the boundary. They span 0.22 eV, or 12% of the largest."}, "log10_rates": {"about": "The common logarithm of (kT/h) exp(−E/kT), per second, with that activation energy as E. The prefactor is assumed, and entropies and correlation are left out, so it may be off by a few powers of ten.", "at_100_C": {"easiest direction": {"r²SCAN": -28.0, "PBEsol": -30.2, "RPBE": -24.4, "spread": 5.8}, "perfect crystal": {"r²SCAN": -46.9, "PBEsol": -51.9, "RPBE": -43.2, "spread": 8.7}}, "at_400_C": {"easiest direction": {"r²SCAN": -9.5, "PBEsol": -10.7, "RPBE": -7.5, "spread": 3.2}, "perfect crystal": {"r²SCAN": -20.0, "PBEsol": -22.8, "RPBE": -17.9, "spread": 4.9}}}}, "structures": {"of": "Ti in place of Ir, with one Ir vacancy, at the boundary, relaxed in r²SCAN", "cell_A": [[5.4376, 8.1564, 0.0], [-5.4376, 8.1564, 0.0], [0.0, 0.0, 24.9579]], "boundary_at_z_A": 12.48, "symbols": "Ir Ir Ir Ir Ir Ir Ir Ir Ir Ir Ir Ir Ir Ir Ir Ir Ir Ir Ir Ir Ir Ir Ir Ir Ir Ir Ir Ir Ir Ir Ir Ir Ir Ir Ir Ir Ir Ir Ir Ir Ir Ir Ir Ir Ir Ir Ir Ir Ir Ir Ir Ir Ir Ir Ir Ir Ir Ir Ir Ir Ir Ir Ir Ir Ir Ir Ir Ir Ir Ir Ir Ir Ir Ir Ir Ir Ir Ir Ir Ir Ir Ir Ir Ir Ir Ir Ir Ir Ir Ir Ir Ir Ir Ir Ir Ir Ir Ir Ir Ir Ir Ir Ir Ir Ir Ir Ir Ir Ir Ir Ir Ir Ir Ir Ir Ir Ir Ir Ir Ir Ir Ir Ir Ir Ir Ir Ir Ir Ir Ir Ir Ir Ir Ir Ir Ir Ir Ir Ir Ir Ir Ir Ir Ir Ir Ir Ir Ir Ir Ir Ti", "lowest_form_A": [[-0.68, 14.33, 0.55], [-2.04, 8.36, 1.16], [-0.68, 10.69, 1.72], [-2.04, 14.77, 23.24], [-0.68, 12.43, 23.79], [-2.04, 10.25, 24.41], [2.04, 6.18, 0.55], [0.68, 0.2, 1.16], [2.04, 2.53, 1.72], [0.68, 6.61, 23.24], [2.04, 4.28, 23.79], [0.68, 2.1, 24.41], [2.04, 14.33, 0.55], [0.68, 8.36, 1.16], [2.04, 10.69, 1.72], [0.68, 14.77, 23.24], [2.04, 12.43, 23.79], [0.68, 10.25, 24.41], [4.76, 14.33, 0.55], [3.4, 8.36, 1.16], [4.76, 10.69, 1.72], [3.4, 14.77, 23.24], [4.76, 12.43, 23.79], [3.4, 10.25, 24.41], [-2.04, 12.91, 2.4], [-0.67, 15.17, 3.06], [-2.04, 9.29, 3.67], [-0.68, 11.55, 4.31], [-2.04, 13.81, 4.98], [-0.68, 16.1, 5.61], [-2.04, 10.2, 6.25], [-0.68, 12.43, 6.89], [-2.04, 14.71, 7.5], [-0.69, 8.84, 8.18], [-0.68, 13.35, 9.4], [-2.04, 15.64, 10.06], [-0.68, 9.66, 10.75], [-2.04, 12.02, 11.31], [-0.68, 14.21, 11.92], [-2.04, 10.14, 13.01], [-0.68, 16.12, 13.62], [-2.04, 13.79, 14.19], [-0.68, 11.56, 14.87], [-2.04, 9.29, 15.52], [-0.68, 15.18, 16.15], [-2.04, 12.92, 16.77], [-0.68, 10.65, 17.44], [-2.04, 8.37, 18.07], [-0.68, 14.28, 18.71], [-2.04, 12.03, 19.35], [-0.68, 9.75, 19.98], [-2.04, 15.64, 20.65], [-0.68, 13.38, 21.28], [-2.04, 11.1, 21.9], [-0.68, 8.84, 22.55], [0.68, 4.75, 2.39], [2.03, 7.01, 3.06], [0.68, 1.14, 3.68], [2.04, 3.39, 4.31], [0.67, 5.66, 4.96], [2.04, 7.94, 5.61], [0.67, 2.04, 6.26], [2.04, 4.27, 6.89], [0.7, 6.54, 7.49], [2.05, 0.68, 8.18], [0.64, 2.92, 8.81], [2.04, 5.2, 9.4], [0.67, 7.47, 10.07], [2.04, 1.5, 10.75], [0.67, 3.87, 11.27], [2.04, 6.05, 11.92], [0.67, 2.0, 13.01], [2.04, 7.96, 13.62], [0.68, 5.63, 14.19], [2.04, 3.41, 14.87], [0.68, 1.14, 15.52], [2.04, 7.03, 16.15], [0.68, 4.77, 16.77], [2.04, 2.5, 17.44], [0.68, 0.21, 18.07], [2.04, 6.12, 18.71], [0.68, 3.88, 19.35], [2.04, 1.59, 19.98], [0.68, 7.48, 20.65], [2.04, 5.22, 21.27], [0.68, 2.95, 21.9], [2.04, 0.68, 22.55], [0.68, 12.91, 2.39], [2.03, 15.17, 3.06], [0.68, 9.3, 3.68], [2.04, 11.55, 4.31], [0.69, 13.82, 4.96], [2.04, 16.1, 5.61], [0.69, 10.2, 6.26], [2.04, 12.43, 6.89], [0.66, 14.7, 7.49], [2.05, 8.85, 8.18], [0.72, 11.08, 8.81], [2.05, 13.33, 9.4], [0.69, 15.63, 10.07], [2.05, 9.68, 10.74], [0.69, 12.02, 11.28], [2.04, 14.2, 11.92], [0.69, 10.15, 13.01], [2.04, 16.12, 13.62], [0.68, 13.79, 14.19], [2.04, 11.57, 14.87], [0.68, 9.3, 15.52], [2.04, 15.18, 16.15], [0.68, 12.92, 16.77], [2.04, 10.65, 17.44], [0.68, 8.37, 18.07], [2.04, 14.28, 18.71], [0.68, 12.03, 19.35], [2.04, 9.75, 19.98], [0.68, 15.63, 20.65], [2.04, 13.38, 21.28], [0.68, 11.1, 21.9], [2.04, 8.84, 22.55], [3.4, 12.91, 2.4], [4.76, 15.17, 3.06], [3.4, 9.3, 3.69], [4.76, 11.55, 4.31], [3.4, 13.81, 4.98], [4.76, 16.1, 5.61], [3.4, 10.2, 6.28], [4.76, 12.43, 6.89], [3.4, 14.69, 7.51], [4.75, 8.85, 8.18], [4.75, 13.33, 9.4], [3.4, 15.62, 10.06], [4.74, 9.68, 10.74], [3.4, 12.03, 11.25], [4.75, 14.2, 11.92], [3.4, 10.14, 12.98], [4.76, 16.12, 13.62], [3.4, 13.79, 14.2], [4.76, 11.57, 14.87], [3.4, 9.3, 15.51], [4.76, 15.18, 16.15], [3.4, 12.92, 16.77], [4.76, 10.65, 17.44], [3.4, 8.37, 18.07], [4.76, 14.28, 18.71], [3.4, 12.03, 19.35], [4.76, 9.75, 19.98], [3.4, 15.63, 20.65], [4.76, 13.38, 21.28], [3.4, 11.1, 21.9], [4.76, 8.84, 22.55], [-2.04, 11.06, 8.88]], "top_of_the_easiest_route_A": [[-0.68, 14.33, 0.55], [-2.04, 8.36, 1.16], [-0.68, 10.69, 1.72], [-2.04, 14.77, 23.24], [-0.68, 12.43, 23.79], [-2.04, 10.25, 24.41], [2.04, 6.18, 0.55], [0.68, 0.2, 1.16], [2.04, 2.53, 1.72], [0.68, 6.61, 23.24], [2.04, 4.28, 23.79], [0.68, 2.1, 24.41], [2.04, 14.33, 0.55], [0.68, 8.36, 1.16], [2.04, 10.69, 1.72], [0.68, 14.77, 23.24], [2.04, 12.43, 23.79], [0.68, 10.25, 24.41], [4.76, 14.33, 0.55], [3.4, 8.36, 1.16], [4.76, 10.69, 1.72], [3.4, 14.77, 23.24], [4.76, 12.43, 23.79], [3.4, 10.25, 24.41], [-2.04, 12.91, 2.41], [-0.68, 15.18, 3.06], [-2.04, 9.3, 3.7], [-0.69, 11.56, 4.31], [-2.05, 13.82, 4.99], [-0.69, 16.11, 5.61], [-2.05, 10.2, 6.23], [-0.7, 12.45, 6.91], [-2.05, 14.73, 7.52], [-0.7, 8.86, 8.19], [-2.06, 11.12, 8.87], [-0.72, 13.36, 9.46], [-2.06, 15.63, 10.1], [-0.68, 9.74, 10.78], [-0.74, 14.17, 11.96], [-2.11, 9.97, 13.02], [0.19, 16.17, 13.13], [-2.06, 13.76, 14.18], [-0.66, 11.54, 14.86], [-2.03, 9.25, 15.53], [-0.65, 15.17, 16.1], [-2.02, 12.91, 16.78], [-0.67, 10.63, 17.44], [-2.04, 8.34, 18.07], [-0.66, 14.26, 18.7], [-2.03, 12.01, 19.35], [-0.67, 9.73, 19.98], [-2.03, 15.62, 20.65], [-0.67, 13.37, 21.25], [-2.03, 11.1, 21.9], [-0.68, 8.83, 22.55], [0.68, 4.76, 2.41], [2.04, 7.02, 3.06], [0.67, 1.14, 3.68], [2.03, 3.4, 4.31], [0.67, 5.67, 4.98], [2.03, 7.96, 5.61], [0.67, 2.05, 6.24], [2.03, 4.29, 6.89], [0.66, 6.59, 7.5], [2.02, 0.7, 8.19], [0.67, 2.95, 8.8], [2.04, 5.22, 9.45], [0.66, 7.48, 10.07], [2.05, 1.6, 10.74], [0.64, 3.94, 11.25], [2.02, 6.09, 11.94], [0.77, 2.23, 13.03], [2.06, 7.95, 13.68], [0.67, 5.61, 14.2], [2.1, 3.38, 14.9], [0.69, 1.08, 15.43], [2.07, 7.0, 16.15], [0.7, 4.74, 16.78], [2.05, 2.47, 17.44], [0.7, 0.2, 18.05], [2.06, 6.11, 18.72], [0.69, 3.86, 19.36], [2.05, 1.57, 19.98], [0.69, 7.46, 20.65], [2.05, 5.21, 21.28], [0.68, 2.94, 21.9], [2.04, 0.67, 22.55], [0.68, 12.92, 2.41], [2.04, 15.18, 3.06], [0.68, 9.3, 3.68], [2.03, 11.56, 4.32], [0.67, 13.82, 4.98], [2.02, 16.11, 5.61], [0.67, 10.21, 6.26], [2.03, 12.46, 6.91], [0.67, 14.74, 7.52], [2.03, 8.85, 8.19], [0.66, 11.11, 8.82], [2.02, 13.4, 9.46], [0.66, 15.64, 10.13], [2.03, 9.72, 10.78], [0.67, 12.03, 11.33], [1.98, 14.28, 12.02], [0.69, 10.11, 13.04], [0.68, 13.77, 14.22], [2.05, 11.53, 14.87], [0.7, 9.28, 15.54], [2.04, 15.16, 16.11], [0.69, 12.89, 16.75], [2.06, 10.63, 17.44], [0.69, 8.35, 18.08], [2.04, 14.26, 18.7], [0.69, 12.0, 19.33], [2.05, 9.73, 19.98], [0.69, 15.63, 20.64], [2.04, 13.37, 21.25], [0.68, 11.1, 21.9], [2.04, 8.83, 22.55], [3.39, 12.92, 2.41], [4.75, 15.18, 3.06], [3.39, 9.3, 3.69], [4.75, 11.56, 4.31], [3.39, 13.83, 4.98], [4.75, 16.11, 5.62], [3.39, 10.21, 6.26], [4.74, 12.46, 6.88], [3.38, 14.75, 7.52], [4.74, 8.85, 8.19], [3.39, 11.1, 8.84], [4.71, 13.4, 9.42], [3.38, 15.66, 10.1], [4.77, 9.7, 10.8], [3.38, 12.06, 11.37], [4.72, 14.24, 11.93], [3.47, 10.04, 13.04], [4.81, 16.09, 13.68], [3.4, 13.78, 14.18], [4.75, 11.54, 14.88], [3.43, 9.27, 15.53], [4.75, 15.16, 16.15], [3.41, 12.9, 16.77], [4.78, 10.62, 17.44], [3.42, 8.35, 18.07], [4.76, 14.26, 18.71], [3.42, 12.01, 19.34], [4.77, 9.73, 19.98], [3.4, 15.62, 20.65], [4.76, 13.37, 21.28], [3.4, 11.1, 21.9], [4.76, 8.83, 22.55], [-2.09, 12.04, 11.55]]}, "run_times": ["search for forms and paths on the learned potential PET-MAD, 21 runs (107 to 153 atoms): 2 to 2,551 s each on 8 vCPUs (AMD EPYC, Intel Xeon).", "search for forms and paths on the learned potential PET-MAD, 2 runs (151 to 153 atoms): 2,979 to 5,683 s each on 16 vCPUs (AMD EPYC, Intel Xeon).", "force constants on the learned potential PET-MAD, from which DFT's optimiser starts, 21 runs (151 to 153 atoms): 43 to 283 s each on 8 vCPUs (AMD EPYC, Intel Xeon).", "r²SCAN relaxations of forms, paths and saddles in the DFT code, 26 runs (151 to 153 atoms): 13 to 117 s each on one H100.", "r²SCAN single point, with a search for lower electronic states, in the DFT code, 31 runs (107 to 153 atoms): 44 to 69 s each on one H100.", "PBEsol stresses of the perfect crystal, for its lattice, in the DFT code (1 atoms): 5 s on 16 vCPUs (AMD EPYC).", "PBEsol single point, with a search for lower electronic states, in the DFT code, 9 runs (151 to 153 atoms): 23 to 25 s each on one H100.", "RPBE stresses of the perfect crystal, for its lattice, in the DFT code (1 atoms): 5 s on 16 vCPUs (AMD EPYC).", "RPBE single point, with a search for lower electronic states, in the DFT code, 9 runs (151 to 153 atoms): 24 to 43 s each on one H100.", "r²SCAN single point, with a search for lower electronic states, in the DFT code, 2 runs (108 to 152 atoms): 49 to 52 s each on one H200.", "PBEsol single point, with a search for lower electronic states, in the DFT code (152 atoms): 20 s on one H200.", "RPBE single point, with a search for lower electronic states, in the DFT code (152 atoms): 25 s on one H200.", "r²SCAN relaxations of forms, paths and saddles in the DFT code, 10 runs (107 to 108 atoms): 241 to 1,097 s each on 8 vCPUs (AMD EPYC, AMD EPYC 9755).", "PBEsol single point, with a search for lower electronic states, in the DFT code, 5 runs (107 to 108 atoms): 218 to 411 s each on 8 vCPUs (AMD EPYC, AMD EPYC 9755, Intel Xeon).", "RPBE single point, with a search for lower electronic states, in the DFT code, 5 runs (107 to 108 atoms): 221 to 551 s each on 8 vCPUs (AMD EPYC, AMD EPYC 9755, Intel Xeon)."]}